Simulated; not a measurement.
{"property": "how strain changes a point defect's energies", "host": "zinc-blende InP", "formula": "InP", "defect": "Mo on a site of In", "symbol": "Mo_In", "method": "Plane-wave PAW DFT, in a supercell of 256 sites with one k-point away from Γ, Gaussian smearing of 0.01 eV and no symmetry, at 0 K and without vibrations, dispersion or spin–orbit coupling. Each charge starts from its own lowest site, structure and spin, which a search of many sites, rebonded shapes and random moves had found in r²SCAN and HSE06, without strain. Other low shapes or spins were tried again here, and any that came lower was taken. HSE06 relaxed the atoms to 0.005 eV/Å without strain, and to 0.01 at each strain of the series. DD-r²SCAN and r²SCAN each moved the atoms again, without strain. Each method has its own lattice and elastic constants, and its cutoff's middle is 390 eV in HSE06, 450 eV in DD-r²SCAN and 450 eV in r²SCAN. DD-r²SCAN is a dielectric-dependent global hybrid on r²SCAN, whose 10.3% of exact exchange is the inverse of r²SCAN's optical permittivity. Each relaxed cell was searched for lower electronic states, with an open shell's net spin held. A strained one starts from the unstrained structure and magnetic order, so another form may come lower under strain. Dipoles come from the stress less the perfect supercell's, averaged over the defect's own symmetry. Charged formation energies have Kumagai and Oba's correction, with r²SCAN's static permittivity and its slope in the strain. Their dipoles take the band edge's own slope, in place of the program's estimated offset.", "known_error": "Against measurements, and as a share of their mean size, HSE06 missed the volumes of 12 dopants in Si, Ge, GaAs and diamond by 20% on average, the pressure shifts of 16 levels in Si, Ge, GaAs and InP by 19%, and the traceless dipoles of 6 defects in Si and diamond by 26%, with every clear sign right. Most of those levels' shifts are largely the band's own. No other host was checked, and so no oxide or nitride.", "definitions": "Strain and stress are positive in tension. The conventional cell's a lies along x and its b in the plane of x and y, and tensors are listed as xx, yy, zz, yz, xz and xy. The elastic dipole is minus the formation energy's slope in the strain, with the atoms' chemical potentials fixed. The relaxation volume is that energy's slope in the pressure, where 1 Å³ is 6.24 meV/GPa. It's the crystal's change of volume at a fixed number of sites. An atom's listed neighbours are only its nearest, and may leave out bonds that are over about a tenth longer. A charged defect's values depend on where its electrons go, and have the Fermi level tied to the valence band's top unless they name the conduction band. Where a strain splits either edge, dipoles and slopes take its mean, while the series takes the highest valence state and the lowest conduction one. Under biaxial strain the crystal is a film on the named plane with a free face, and under uniaxial stress a bar along the named direction with free sides, both by linear elasticity.", "notes": ["At the charge 0: Another spin lay close in the search, so the spin is uncertain.", "At some strains the program doubted the state or energy of the charge 0 (changed_orbitals)."], "host_crystal": {"space_group": "F-43m"}, "states": [{"charge": 1, "net_spin_μB": 2}, {"charge": 0, "net_spin_μB": 1}], "levels": [{"transition": "(+1/0)"}], "agreement_of_the_methods": "Each of the defect's volumes and slopes has 3 methods. Of the 9 that aren't close to zero, they agree on every sign, and their range is a median 5% of the largest size. They agree on the order of the charges' volumes.", "run_times": ["HSE06 relaxation and search for lower states of the perfect supercell, in the DFT code (256 atoms): 72 s on one H200.", "HSE06 relaxation and search for lower states, in the DFT code, 2 runs (256 atoms): 74 to 202 s each on one H100.", "HSE06 relaxations and searches for lower states under strain of the perfect supercell, in the DFT code, 3 runs (256 atoms): 112 to 225 s each on one H200.", "HSE06 relaxations and searches for lower states under strain, in the DFT code, 2 runs (256 atoms): 558 to 1,931 s each on one H100.", "r²SCAN relaxation and search for lower states of the perfect supercell, in the DFT code (256 atoms): 167 s on 32 vCPUs (AMD EPYC).", "r²SCAN relaxation, in the DFT code, 2 runs (256 atoms): 380 to 424 s each on 32 vCPUs (AMD EPYC 9755).", "HSE06 relaxation, in the DFT code, 2 runs (256 atoms): 38 to 64 s each on one H100.", "DD-r²SCAN relaxation and search for lower states of the perfect supercell, in the DFT code (256 atoms): 83 s on one H200.", "DD-r²SCAN relaxation and search for lower states, in the DFT code, 2 runs (256 atoms): 105 to 257 s each on one H100.", "r²SCAN relaxation and search for lower states, in the DFT code, 2 runs (256 atoms): 556 to 1,226 s each on 32 vCPUs (AMD EPYC 9755, Intel Xeon 6975P-C)."]}